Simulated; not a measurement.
{"material": "P4/nmm Ba₂OTe(001) on P2₁3 ZrOS(100)", "family": "junctions of semiconductors and insulators", "design": {"substrate": "ZrOS", "film": "Ba2OTe", "fit": 1}, "method": "One abrupt interface between two stoichiometric slabs in vacuum, at 0 K, with the film strained to the substrate. Indices are on the axes of each space group's standard setting. Each crystal was relaxed beforehand in r²SCAN+rVV10 in VASP. The learned potential PET-MAD ranked its faces and endings, and with D3 chose the arrangement, and but for magnetic metals and some other magnets set the film's thinning and inner displacements and each slab's far face, which DFT holds as they are. r²SCAN+rVV10 in our DFT code (PAW, 480 eV, dipole correction) relaxed up to 6 Å on each side of the interface, and the same atoms of each slab alone, for up to three pairs of endings. The values are those of the pair with the highest work of separation less the cost of its two cuts, which is the potential's less what the bare slabs gain in DFT. Band edges are those of the unstrained bulk crystals in HSE06, plus any spin–orbit shift from r²SCAN in VASP, lined up by the atoms' potentials in each slab's middle, and followed to the interface along any field there.", "check_against_measurements": {"summary": "The valence offsets were compared with published measurements on 103 pairs, whatever face was measured, and the conduction offsets on 40, many of them derived from measured gaps. They were 0.91 and 0.93 eV off (root mean square). Half of the valence offsets were within 0.38 eV, but 19 missed by over 1 eV, and the worst by 3.9 eV. Sorted afterwards, those with a face that is said to be made neutral by a partly filled plane, or with a warning of a field, did no better than predicting no change, and those with a gap of over 6 eV were about 1.2 eV off. The work and the dipole are unchecked. About a fifth of the library was added after this comparison: most of its magnets, ordered alloys and semimetals, every crystal of over 24 atoms, and those with Pr, Nd or a noble gas.", "properties": {"valence offset": {"bar": "missed, with a mean error in a change of 0.92 eV, against a bar of 0.35 and 1.76 for predicting no change", "least_change_taken_as_resolved": "0.95 eV"}, "conduction offset": {"bar": "missed, with a mean error in a change of 0.70 eV, against a bar of 0.35 and 1.42 for predicting no change", "least_change_taken_as_resolved": "0.95 eV"}}}, "warnings": ["Nothing tests how far the two crystals would react in time, or whether this interface could be grown. Other faces, endings or oxygen contents can give very different values."], "substrate": {"formula": "ZrOS", "space_group": "P2_13", "lattice_lengths_A": [5.708, 5.708, 5.708], "face": "(100)", "cells_in_the_ending": 1, "outer_planes_before_relaxing": "Zr, OS at 0.5 Å, OS at 1.5 Å, Zr at 2.0 Å", "on_the_relaxed_bare_face": "each element's outermost atom lies at a depth of 0.0 Å for Zr, 0.0 Å for O and 0.2 Å for S", "hse06_gap_eV": 3.48, "r2scan_rvv10_gap_without_spin_orbit_coupling_eV": 2.82, "spin_orbit_coupling_included": true, "bare_ionisation_energy_eV": 5.43, "bare_electron_affinity_eV": 1.95}, "film": {"formula": "Ba2OTe", "space_group": "P4/nmm", "lattice_lengths_A": [5.042, 5.042, 9.982], "face": "(001)", "cells_in_the_ending": 1, "outer_planes_before_relaxing": "Ba, Te at 0.4 Å, O at 2.4 Å", "on_the_relaxed_bare_face": "each element's outermost atom lies at a depth of 0.0 Å for Ba, 0.3 Å for Te and 2.4 Å for O", "note": "The lattice lengths are the unstrained crystal's, and the bare levels the strained film's.", "hse06_gap_eV": 2.42, "r2scan_rvv10_gap_without_spin_orbit_coupling_eV": 2.1, "spin_orbit_coupling_included": true, "bare_ionisation_energy_eV": 4.47, "bare_electron_affinity_eV": 2.05}, "fit": "5 cells of Ba₂OTe(001) on 4 of ZrOS(100), with [2-10] along [010], in 130.3 Å² and 248 atoms; the film is strained by +1.3% and +1.3% in the plane and −0.3% along its normal", "values": {"valence_offset_eV": 0.38, "conduction_offset_eV": -0.69, "work_of_separation_J_per_m2": 0.96, "shortest_distance_across_A": 2.61, "interface_dipole_eV": -0.59, "alignment": "straddling (type I), with the lower conduction edge in Ba₂OTe and the higher valence edge in Ba₂OTe"}, "standard_errors": {}, "definitions": {"valence_offset_eV": "The film's valence edge less the substrate's.", "conduction_offset_eV": "The film's conduction edge less the substrate's.", "work_of_separation_J_per_m2": "The energy to part the interface into two relaxed slabs, with the film still strained.", "shortest_distance_across_A": "The shortest distance between an atom of the substrate and one of the film.", "interface_dipole_eV": "How far joining raises the film's levels against the substrate's, from where a common vacuum level puts them."}, "search": ["the learned potential PET-MAD, with D3's dispersion, relaxed 48 placings of 3 pairs of endings, and has a work of separation of 0.95 J/m² for this one", "ZrOS ends, before relaxing and in one cell of its face, in Zr, OS at 0.5 Å, OS at 1.5 Å, Zr at 2.0 Å", "Ba₂OTe ends, before relaxing and in one cell of its face, in Ba, Te at 0.4 Å, O at 2.4 Å"], "other_endings": ["in the same DFT with ZrOS ending in OS, Zr at 0.5 Å, Zr at 1.4 Å, OS at 1.9 Å, which ranks 0.27 J/m² behind: valence offset +0.81 eV, conduction offset −0.26 eV, dipole −1.63 eV and work of separation 0.58 J/m², with a bare ionisation energy of 6.90 eV for ZrOS and Ba–O nearest across (its joined cell's furthest atom, of Te, moved 0.94 Å)", "in the same DFT with ZrOS ending in S, O at 1.0 Å, Zr at 1.5 Å, Zr at 2.3 Å, which ranks 0.35 J/m² behind: valence offset +1.13 eV, conduction offset +0.07 eV, dipole −1.73 eV and work of separation 0.49 J/m², with a bare ionisation energy of 7.33 eV for ZrOS and Te–Zr nearest across (its joined cell's furthest atom, of S, moved 1.84 Å; less sure, for a rearranged joined cell and a rearranged bare slab)"], "bonding": "shortest distance across 2.61 Å (Ba–O, the film's atom first); contacts within 1.17 times their covalent radii and 0.7 Å of both atoms' shortest: Ba–O 3.1 per nm² at 2.61–3.19 Å, Te–Zr 3.1 per nm² at 2.91–3.00 Å, Ba–S 3.1 per nm² at 3.00–3.50 Å, Ba–Zr 1.5 per nm² at 3.51–3.57 Å", "structure": {"cell_A": [[11.416, 0.0, 0.0], [0.0, 11.416, 0.0], [0.0, 0.0, 50.4]], "symbols": "Zr O S S O Zr Zr O S S O Zr Zr O S S O Zr Zr O S S O Zr Zr O S S O Zr Zr O S S O Zr Zr O S S O Zr Zr O S S O Zr Zr O S S O Zr Zr O S S O Zr Zr O S S O Zr Zr O S S O Zr Zr O S S O Zr Zr O S S O Zr Zr O S S O Zr Zr O S S O Zr Zr O S S O Zr Zr O S S O Zr Zr O S S O Zr Zr O S S O Zr Zr O S S O Zr Zr O S S O Zr Zr O S S O Zr Zr O S S O Zr Zr O S S O Zr Zr O S S O Zr Zr O S S O Zr Zr O S S O Zr Ba Te O Ba Ba O Te Ba Ba Te O Ba Ba O Te Ba Ba Te O Ba Ba O Te Ba Ba Te O Ba Ba O Te Ba Ba Te O Ba Ba O Te Ba Ba Te O Ba Ba O Te Ba Ba Te O Ba Ba O Te Ba Ba Te O Ba Ba O Te Ba Ba Te O Ba Ba O Te Ba Ba Te O Ba Ba O Te Ba", "substrate_atoms": 168, "positions_from_the_learned_potential_A": [[4.85, 1.41, 6.74], [0.84, 0.58, 6.57], [3.43, 5.13, 6.67], [0.43, 3.29, 7.68], [3.29, 2.33, 7.72], [1.88, 0.96, 8.21], [3.89, 3.85, 8.98], [2.34, 5.13, 9.51], [5.21, 0.5, 9.43], [2.39, 2.36, 10.53], [5.17, 3.42, 10.58], [1.05, 4.66, 11.05], [4.69, 1.83, 11.83], [0.54, 0.54, 12.32], [3.33, 5.24, 12.38], [0.47, 3.33, 13.33], [3.39, 2.31, 13.4], [1.83, 1.02, 13.88], [3.88, 3.88, 14.69], [2.31, 5.17, 15.17], [5.24, 0.47, 15.24], [2.38, 2.38, 16.18], [5.17, 3.39, 16.25], [1.02, 4.69, 16.73], [4.69, 1.83, 17.54], [0.54, 0.54, 18.02], [3.33, 5.24, 18.09], [0.47, 3.33, 19.04], [3.39, 2.31, 19.1], [1.83, 1.02, 19.59], [3.85, 3.9, 20.36], [2.29, 5.16, 20.88], [5.25, 0.46, 20.91], [2.33, 2.41, 22.0], [5.14, 3.37, 21.89], [0.98, 4.77, 22.47], [4.69, 1.84, 23.2], [0.38, 0.67, 23.82], [3.33, 5.31, 23.76], [0.3, 3.61, 24.81], [3.67, 2.5, 24.82], [1.9, 1.73, 24.81], [4.85, 7.12, 6.74], [0.84, 6.28, 6.57], [3.43, 10.84, 6.67], [0.43, 9.0, 7.68], [3.29, 8.04, 7.72], [1.88, 6.67, 8.21], [3.89, 9.56, 8.98], [2.34, 10.84, 9.51], [5.21, 6.21, 9.43], [2.39, 8.07, 10.53], [5.17, 9.12, 10.58], [1.05, 10.37, 11.05], [4.69, 7.54, 11.83], [0.54, 6.25, 12.32], [3.33, 10.94, 12.38], [0.47, 9.03, 13.33], [3.39, 8.02, 13.4], [1.83, 6.73, 13.88], [3.88, 9.58, 14.69], [2.31, 10.88, 15.17], [5.24, 6.18, 15.24], [2.38, 8.09, 16.18], [5.17, 9.1, 16.25], [1.02, 10.39, 16.73], [4.69, 7.54, 17.54], [0.54, 6.25, 18.02], [3.33, 10.94, 18.09], [0.47, 9.03, 19.04], [3.39, 8.02, 19.1], [1.83, 6.73, 19.59], [3.87, 9.61, 20.39], [2.31, 10.9, 20.92], [5.24, 6.16, 20.86], [2.37, 8.1, 21.92], [5.18, 9.13, 21.94], [1.01, 10.5, 22.53], [4.85, 7.5, 23.14], [0.48, 6.33, 23.79], [3.16, 11.14, 23.97], [0.55, 9.14, 24.83], [3.71, 8.3, 24.56], [2.17, 7.22, 24.73], [10.56, 1.41, 6.74], [6.54, 0.58, 6.57], [9.13, 5.13, 6.67], [6.14, 3.29, 7.68], [9.0, 2.33, 7.72], [7.59, 0.96, 8.21], [9.6, 3.85, 8.98], [8.04, 5.13, 9.51], [10.92, 0.5, 9.43], [8.1, 2.36, 10.53], [10.88, 3.42, 10.58], [6.76, 4.66, 11.05], [10.39, 1.83, 11.83], [6.25, 0.54, 12.32], [9.03, 5.24, 12.38], [6.18, 3.33, 13.33], [9.1, 2.31, 13.4], [7.54, 1.02, 13.88], [9.58, 3.88, 14.69], [8.02, 5.17, 15.17], [10.94, 0.47, 15.24], [8.09, 2.38, 16.18], [10.88, 3.39, 16.25], [6.73, 4.69, 16.73], [10.39, 1.83, 17.54], [6.25, 0.54, 18.02], [9.03, 5.24, 18.09], [6.18, 3.33, 19.04], [9.1, 2.31, 19.1], [7.54, 1.02, 19.59], [9.64, 3.87, 20.37], [8.04, 5.13, 20.79], [10.94, 0.5, 20.97], [8.07, 2.31, 21.88], [10.91, 3.4, 21.94], [6.75, 4.6, 22.3], [10.27, 1.91, 23.29], [6.06, 0.37, 23.72], [9.09, 5.09, 23.56], [6.43, 3.27, 24.59], [9.17, 2.06, 25.0], [7.48, 1.05, 24.96], [10.56, 7.12, 6.74], [6.54, 6.28, 6.57], [9.13, 10.84, 6.67], [6.14, 9.0, 7.68], [9.0, 8.04, 7.72], [7.59, 6.67, 8.21], [9.6, 9.56, 8.98], [8.04, 10.84, 9.51], [10.92, 6.21, 9.43], [8.1, 8.07, 10.53], [10.88, 9.12, 10.58], [6.76, 10.37, 11.05], [10.39, 7.54, 11.83], [6.25, 6.25, 12.32], [9.03, 10.94, 12.38], [6.18, 9.03, 13.33], [9.1, 8.02, 13.4], [7.54, 6.73, 13.88], [9.58, 9.58, 14.69], [8.02, 10.88, 15.17], [10.94, 6.18, 15.24], [8.09, 8.09, 16.18], [10.88, 9.1, 16.25], [6.73, 10.39, 16.73], [10.39, 7.54, 17.54], [6.25, 6.25, 18.02], [9.03, 10.94, 18.09], [6.18, 9.03, 19.04], [9.1, 8.02, 19.1], [7.54, 6.73, 19.59], [9.64, 9.57, 20.4], [8.05, 10.84, 20.85], [10.95, 6.24, 20.96], [8.12, 8.04, 21.92], [10.89, 9.17, 22.03], [6.79, 10.34, 22.39], [10.39, 7.62, 23.34], [6.21, 6.04, 23.67], [8.95, 10.84, 23.84], [6.48, 8.75, 24.74], [9.36, 7.57, 25.13], [7.74, 6.48, 24.94], [3.8, 7.32, 43.83], [0.37, 6.18, 43.51], [3.8, 7.32, 41.46], [2.65, 5.04, 40.57], [1.51, 8.46, 40.57], [0.37, 6.18, 39.71], [3.79, 7.32, 37.62], [0.37, 6.18, 37.27], [3.79, 7.32, 33.95], [0.37, 6.18, 33.6], [3.79, 7.32, 31.52], [2.6, 4.98, 30.55], [1.46, 8.36, 30.58], [0.03, 6.11, 29.65], [3.08, 6.91, 27.6], [11.1, 6.36, 27.21], [6.08, 0.47, 43.83], [2.66, 10.75, 43.51], [6.08, 0.47, 41.46], [4.93, 9.61, 40.57], [3.79, 1.61, 40.57], [2.65, 10.75, 39.71], [6.07, 0.47, 37.62], [2.65, 10.75, 37.27], [6.08, 0.47, 33.95], [2.65, 10.75, 33.6], [6.07, 0.47, 31.52], [4.98, 9.6, 30.77], [3.84, 1.59, 30.6], [2.82, 10.53, 29.74], [6.41, 0.7, 27.65], [2.83, 10.27, 27.22], [10.65, 9.6, 43.83], [7.22, 8.46, 43.51], [10.65, 9.6, 41.46], [9.5, 7.32, 40.57], [8.36, 10.74, 40.57], [7.22, 8.46, 39.71], [10.64, 9.61, 37.62], [7.22, 8.46, 37.27], [10.64, 9.6, 33.95], [7.22, 8.46, 33.6], [10.64, 9.6, 31.52], [9.4, 7.39, 30.72], [8.46, 10.9, 30.73], [7.17, 8.57, 29.84], [10.76, 9.82, 28.06], [7.65, 8.95, 27.47], [1.51, 2.75, 43.83], [9.51, 1.61, 43.51], [1.51, 2.75, 41.46], [0.36, 0.47, 40.57], [10.64, 3.9, 40.57], [9.5, 1.61, 39.71], [1.51, 2.76, 37.62], [9.5, 1.61, 37.27], [1.51, 2.76, 33.95], [9.5, 1.61, 33.6], [1.51, 2.76, 31.52], [0.53, 0.38, 30.69], [10.64, 3.92, 30.8], [9.53, 1.8, 29.88], [1.82, 2.13, 27.78], [9.95, 1.78, 27.46], [8.36, 5.04, 43.83], [4.94, 3.9, 43.51], [8.36, 5.03, 41.46], [7.21, 2.76, 40.57], [6.07, 6.18, 40.57], [4.93, 3.9, 39.71], [8.36, 5.04, 37.62], [4.93, 3.9, 37.27], [8.36, 5.04, 33.95], [4.94, 3.9, 33.6], [8.36, 5.04, 31.52], [7.17, 2.84, 30.57], [6.0, 6.18, 30.58], [4.81, 3.9, 29.73], [7.86, 5.33, 27.63], [4.63, 3.87, 26.98]], "relaxed_positions_A": [[4.85, 1.41, 6.74], [0.84, 0.58, 6.57], [3.43, 5.13, 6.67], [0.43, 3.29, 7.68], [3.29, 2.33, 7.72], [1.88, 0.96, 8.21], [3.89, 3.85, 8.98], [2.34, 5.13, 9.51], [5.21, 0.5, 9.43], [2.39, 2.36, 10.53], [5.17, 3.42, 10.58], [1.05, 4.66, 11.05], [4.69, 1.83, 11.83], [0.54, 0.54, 12.32], [3.33, 5.24, 12.38], [0.47, 3.33, 13.33], [3.39, 2.31, 13.4], [1.83, 1.02, 13.88], [3.88, 3.88, 14.69], [2.31, 5.17, 15.17], [5.24, 0.47, 15.24], [2.38, 2.38, 16.18], [5.17, 3.39, 16.25], [1.02, 4.69, 16.73], [4.69, 1.83, 17.54], [0.54, 0.54, 18.02], [3.33, 5.24, 18.09], [0.47, 3.33, 19.04], [3.39, 2.31, 19.1], [1.83, 1.02, 19.59], [3.84, 3.89, 20.38], [2.29, 5.17, 20.88], [5.24, 0.46, 20.92], [2.33, 2.41, 21.98], [5.14, 3.37, 21.9], [0.98, 4.77, 22.48], [4.68, 1.85, 23.22], [0.39, 0.66, 23.81], [3.33, 5.29, 23.78], [0.3, 3.59, 24.82], [3.64, 2.5, 24.82], [1.89, 1.7, 24.86], [4.85, 7.12, 6.74], [0.84, 6.28, 6.57], [3.43, 10.84, 6.67], [0.43, 9.0, 7.68], [3.29, 8.04, 7.72], [1.88, 6.67, 8.21], [3.89, 9.56, 8.98], [2.34, 10.84, 9.51], [5.21, 6.21, 9.43], [2.39, 8.07, 10.53], [5.17, 9.12, 10.58], [1.05, 10.37, 11.05], [4.69, 7.54, 11.83], [0.54, 6.25, 12.32], [3.33, 10.94, 12.38], [0.47, 9.03, 13.33], [3.39, 8.02, 13.4], [1.83, 6.73, 13.88], [3.88, 9.58, 14.69], [2.31, 10.88, 15.17], [5.24, 6.18, 15.24], [2.38, 8.09, 16.18], [5.17, 9.1, 16.25], [1.02, 10.39, 16.73], [4.69, 7.54, 17.54], [0.54, 6.25, 18.02], [3.33, 10.94, 18.09], [0.47, 9.03, 19.04], [3.39, 8.02, 19.1], [1.83, 6.73, 19.59], [3.86, 9.6, 20.4], [2.31, 10.9, 20.92], [5.23, 6.16, 20.87], [2.36, 8.1, 21.91], [5.18, 9.13, 21.94], [1.01, 10.49, 22.53], [4.83, 7.51, 23.15], [0.49, 6.32, 23.79], [3.17, 11.13, 23.98], [0.56, 9.12, 24.85], [3.67, 8.28, 24.57], [2.16, 7.18, 24.79], [10.56, 1.41, 6.74], [6.54, 0.58, 6.57], [9.13, 5.13, 6.67], [6.14, 3.29, 7.68], [9.0, 2.33, 7.72], [7.59, 0.96, 8.21], [9.6, 3.85, 8.98], [8.04, 5.13, 9.51], [10.92, 0.5, 9.43], [8.1, 2.36, 10.53], [10.88, 3.42, 10.58], [6.76, 4.66, 11.05], [10.39, 1.83, 11.83], [6.25, 0.54, 12.32], [9.03, 5.24, 12.38], [6.18, 3.33, 13.33], [9.1, 2.31, 13.4], [7.54, 1.02, 13.88], [9.58, 3.88, 14.69], [8.02, 5.17, 15.17], [10.94, 0.47, 15.24], [8.09, 2.38, 16.18], [10.88, 3.39, 16.25], [6.73, 4.69, 16.73], [10.39, 1.83, 17.54], [6.25, 0.54, 18.02], [9.03, 5.24, 18.09], [6.18, 3.33, 19.04], [9.1, 2.31, 19.1], [7.54, 1.02, 19.59], [9.63, 3.87, 20.39], [8.03, 5.13, 20.79], [10.94, 0.49, 20.96], [8.07, 2.32, 21.87], [10.9, 3.4, 21.96], [6.75, 4.61, 22.31], [10.27, 1.9, 23.31], [6.08, 0.4, 23.71], [9.08, 5.1, 23.59], [6.42, 3.27, 24.61], [9.16, 2.06, 24.99], [7.47, 1.04, 25.0], [10.56, 7.12, 6.74], [6.54, 6.28, 6.57], [9.13, 10.84, 6.67], [6.14, 9.0, 7.68], [9.0, 8.04, 7.72], [7.59, 6.67, 8.21], [9.6, 9.56, 8.98], [8.04, 10.84, 9.51], [10.92, 6.21, 9.43], [8.1, 8.07, 10.53], [10.88, 9.12, 10.58], [6.76, 10.37, 11.05], [10.39, 7.54, 11.83], [6.25, 6.25, 12.32], [9.03, 10.94, 12.38], [6.18, 9.03, 13.33], [9.1, 8.02, 13.4], [7.54, 6.73, 13.88], [9.58, 9.58, 14.69], [8.02, 10.88, 15.17], [10.94, 6.18, 15.24], [8.09, 8.09, 16.18], [10.88, 9.1, 16.25], [6.73, 10.39, 16.73], [10.39, 7.54, 17.54], [6.25, 6.25, 18.02], [9.03, 10.94, 18.09], [6.18, 9.03, 19.04], [9.1, 8.02, 19.1], [7.54, 6.73, 19.59], [9.64, 9.57, 20.42], [8.04, 10.84, 20.85], [10.94, 6.23, 20.96], [8.12, 8.04, 21.92], [10.89, 9.16, 22.04], [6.78, 10.35, 22.41], [10.39, 7.61, 23.37], [6.22, 6.06, 23.67], [8.94, 10.84, 23.85], [6.45, 8.77, 24.73], [9.33, 7.59, 25.13], [7.73, 6.47, 24.98], [3.8, 7.32, 43.88], [0.38, 6.18, 43.56], [3.8, 7.32, 41.51], [2.65, 5.04, 40.62], [1.51, 8.46, 40.62], [0.37, 6.18, 39.76], [3.8, 7.33, 37.67], [0.37, 6.18, 37.32], [3.8, 7.32, 34.0], [0.37, 6.18, 33.65], [3.8, 7.32, 31.56], [2.6, 4.99, 30.59], [1.46, 8.37, 30.6], [0.04, 6.11, 29.67], [3.1, 6.88, 27.62], [11.12, 6.37, 27.24], [6.09, 0.47, 43.88], [2.66, 10.75, 43.56], [6.09, 0.47, 41.51], [4.94, 9.61, 40.62], [3.79, 1.62, 40.62], [2.66, 10.75, 39.76], [6.08, 0.48, 37.67], [2.65, 10.75, 37.32], [6.08, 0.48, 34.0], [2.66, 10.75, 33.65], [6.08, 0.48, 31.56], [4.98, 9.6, 30.82], [3.84, 1.58, 30.63], [2.83, 10.52, 29.75], [6.4, 0.69, 27.68], [2.85, 10.25, 27.23], [10.65, 9.61, 43.88], [7.23, 8.47, 43.56], [10.65, 9.6, 41.51], [9.5, 7.33, 40.62], [8.36, 10.75, 40.62], [7.22, 8.47, 39.76], [10.65, 9.61, 37.67], [7.22, 8.47, 37.32], [10.65, 9.61, 34.0], [7.22, 8.47, 33.65], [10.65, 9.61, 31.56], [9.4, 7.4, 30.75], [8.46, 10.9, 30.75], [7.16, 8.55, 29.84], [10.74, 9.84, 28.08], [7.64, 8.94, 27.47], [1.52, 2.76, 43.88], [9.51, 1.62, 43.56], [1.52, 2.75, 41.51], [0.37, 0.48, 40.62], [10.64, 3.9, 40.62], [9.51, 1.62, 39.76], [1.51, 2.76, 37.67], [9.5, 1.62, 37.32], [1.51, 2.76, 34.0], [9.51, 1.62, 33.65], [1.51, 2.76, 31.56], [0.52, 0.39, 30.71], [10.64, 3.93, 30.85], [9.52, 1.81, 29.89], [1.81, 2.11, 27.79], [9.94, 1.83, 27.47], [8.37, 5.04, 43.88], [4.95, 3.9, 43.56], [8.37, 5.04, 41.51], [7.22, 2.76, 40.62], [6.08, 6.18, 40.62], [4.94, 3.9, 39.76], [8.36, 5.04, 37.67], [4.94, 3.9, 37.32], [8.36, 5.04, 34.0], [4.94, 3.9, 33.65], [8.36, 5.04, 31.56], [7.17, 2.84, 30.61], [6.01, 6.18, 30.6], [4.8, 3.89, 29.73], [7.89, 5.31, 27.66], [4.64, 3.86, 27.02]], "largest_force_eV_per_A": 0.062}, "run_times": ["structure search with the learned potential PET-MAD and D3 (248 atoms): 518 s on 16 vCPUs (Intel Xeon).", "r²SCAN+rVV10 potentials and edges of a bulk crystal in our DFT code, 2 runs (8 to 12 atoms): 5 to 6 s each on 16 vCPUs (AMD EPYC).", "HSE06 band edges of a bulk crystal in our DFT code, 2 runs (8 to 12 atoms): 8 to 12 s each on 16 vCPUs (AMD EPYC).", "r²SCAN+rVV10 relaxation of a slab in our DFT code, 7 runs (80 to 248 atoms): 103 to 2,775 s each on 16 vCPUs (Intel Xeon).", "r²SCAN+rVV10 single point of a slab in our DFT code, 7 runs (80 to 248 atoms): 30 to 465 s each on 16 vCPUs (AMD EPYC, Intel Xeon)."]}